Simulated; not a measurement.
{"series": "Adsorption of the chlorosilanes on AlN(10-10), with one OH on each top Al and one H on each top N", "what_changes": "the number of Cl", "about": "These values are gathered from the members' own records, and the series may have further members that aren't given here. A pair of members is compared in the methods that have both. The methods disagree on it if two put it in opposite orders, each by more than any stated margin, and it's otherwise too close to tell if one is within that margin. Signs are counted likewise. A percentage is null where the mean size is within the margin. Agreement between methods doesn't show that they're right.", "quantities": [{"quantity": "adsorption energy, in eV", "methods_and_checks": ["Plane-wave PAW DFT, with one adsorbate in a periodic slab's cell. A learned potential proposed the poses, r²SCAN+rVV10 relaxed the best, and the other functionals took its lowest structure, which they relaxed again on metals and left as it was elsewhere, so another form may be lower in them. Each value is for the lowest structure found in which the adsorbate stays whole, counted from the clean slab and the free adsorbate, and is negative for binding. A member that reacted in every start, or in effect in its lowest structure, is missing. Reactions weren't searched for and no barrier was calculated, so a member with no remark on a lower product may be only metastable too. Members can also differ in their cell, as each one's coverage shows, and unlike surfaces in their slab's thickness and in how fully they're ended."], "members": [{"member": "SiH4", "note": "1.1 per nm²; no bond to the surface; counted from a metastable form of the clean slab; its class is unchecked against measurements", "r²SCAN+rVV10": -0.31, "rev-vdW-DF2": -0.25, "RPBE-D3": -0.28, "HSE06-D3": -0.35, "ωB97M-V": -0.34}, {"member": "SiH2Cl2", "note": "1.1 per nm²; Si bonded to the surface's O at 1.72 Å, hydrogen-bonded; counted from a metastable form of the clean slab; its class is unchecked against measurements", "r²SCAN+rVV10": -0.62, "rev-vdW-DF2": -0.47, "RPBE-D3": -0.33, "HSE06-D3": -0.72, "ωB97M-V": -0.58}, {"member": "SiCl4", "note": "1.1 per nm²; Si bonded to the surface's O at 1.89 Å, hydrogen-bonded; counted from a metastable form of the clean slab; the search also met a lower product of a reaction, at -1.51 eV in r²SCAN+rVV10; its class is unchecked against measurements", "r²SCAN+rVV10": -0.62, "rev-vdW-DF2": -0.43, "RPBE-D3": -0.22, "HSE06-D3": -0.75, "ωB97M-V": -0.71}], "agreement": {"margin": 0.05, "all methods": {"on_each_member's_sign": {"agree": 3, "disagree": 0}, "on_each_pair's_order": {"agree": 0, "disagree": 2, "too_close_to_tell": 1}}, "rev-vdW-DF2 against r²SCAN+rVV10": {"on_each_member's_sign": {"agree": 3, "disagree": 0}, "on_each_pair's_order": {"agree": 2, "disagree": 0, "too_close_to_tell": 1}, "mean_difference": 0.133, "mean_absolute_difference_as_percent_of_the_mean_size": 25.8, "mean_absolute_difference_in_changes_between_members_as_percent_of_their_mean_size": 41.9}, "RPBE-D3 against r²SCAN+rVV10": {"on_each_member's_sign": {"agree": 3, "disagree": 0}, "on_each_pair's_order": {"agree": 0, "disagree": 1, "too_close_to_tell": 2}, "mean_difference": 0.24, "mean_absolute_difference_as_percent_of_the_mean_size": 46.5, "mean_absolute_difference_in_changes_between_members_as_percent_of_their_mean_size": 119.4}, "HSE06-D3 against r²SCAN+rVV10": {"on_each_member's_sign": {"agree": 3, "disagree": 0}, "on_each_pair's_order": {"agree": 2, "disagree": 0, "too_close_to_tell": 1}, "mean_difference": -0.09, "mean_absolute_difference_as_percent_of_the_mean_size": 17.4, "mean_absolute_difference_in_changes_between_members_as_percent_of_their_mean_size": 29.0}, "ωB97M-V against r²SCAN+rVV10": {"on_each_member's_sign": {"agree": 3, "disagree": 0}, "on_each_pair's_order": {"agree": 2, "disagree": 0, "too_close_to_tell": 1}, "mean_difference": -0.0267, "mean_absolute_difference_as_percent_of_the_mean_size": 10.3, "mean_absolute_difference_in_changes_between_members_as_percent_of_their_mean_size": 41.9}}}]}